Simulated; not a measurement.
{"formula": "FrPtSb", "space_group": "P2_1/c", "property": "orbital make-up of the electronic states", "method": {"name": "r²SCAN+rVV10, with Löwdin's projections of the states", "program": "our DFT code", "known_error": "In our tests on 61 crystals, our DFT code and VASP agreed within 0.05 eV on a centre and 1 point on a share nine times in ten, but another choice of orbitals often changes a share by 10 to 60% of itself, and typically moves a centre by 0.1 eV, or by 0.3 for an early metal's d and 0.7 for a metal's p."}, "notes": ["Our DFT code projects the states on free atoms' orbitals, made orthogonal by Löwdin's method, and our own script averages over energy, so counts and shares are approximate.", "A shell's centre is the mean energy of the middle 80% of its filled states, over all its element's atoms, and its marks are the means around their 10% and 90% points. Its count includes its share of the bonds, so a formally empty shell has one too.", "Energies are from the Fermi level, and states are counted down to −12 eV, or −17 for Sb 5s and Sb 5p. A shell may have gaps between its marks, so its centre is a mean and needn't be a level. Weight in a distant band can pull a mark far out, and the centre too.", "Densities of states are of both spins, and are converged to about 5%, except beside narrow peaks and in dips. Those at the Fermi level are averaged over about 0.1 eV, so beside a steep edge they take in its tail.", "The empty d shell of Fr isn't projected on, though those of Ca, Sr and Ba are. So the other atoms' figures take in part of that weight, and can read up to about a fifth higher than they would beside one of those three.", "The rest of the states lies in shells that aren't named, such as most elements' outer s, or in no orbital, as between the atoms. Most metals' empty p shells aren't projected on, so their neighbours' counts and shares take in part of that weight.", "These states are calculated without spin–orbit coupling, which would split Pt 5d and Sb 5p.", "The remaining notes are on the crystal's structure and ground state.", "Nearly all the compounds of Fr from which the hull is built are copies of like elements' compounds, so a missing competing phase is likelier than usual."], "structure": {"cell": {"a": 7.669, "b": 7.491, "c": 8.121, "beta": 116.12}, "sites": [["Fr", "4e", 0.1675, 0.1385, 0.3985], ["Pt", "4e", 0.4399, 0.6159, 0.3389], ["Sb", "4e", 0.3158, 0.6442, 0.5865]], "relaxed_in": "r²SCAN+rVV10", "starting_structure": "a guess, made by putting other elements into another crystal's structure, with its cell estimated from like compounds, by learned potentials and a fit to DFT's volumes"}, "values": {"filled_shells": {"Pt 5d": {"electrons_per_atom": 9.2, "centre_eV": -2.87, "lower_mark_eV": -4.7, "upper_mark_eV": -1.7}, "Sb 5s": {"electrons_per_atom": 1.7, "centre_eV": -9.36, "lower_mark_eV": -10.5, "upper_mark_eV": -4.1}, "Sb 5p": {"electrons_per_atom": 3.7, "centre_eV": -2.62, "lower_mark_eV": -5.4, "upper_mark_eV": -0.5}}, "states_at_the_fermi_level_per_eV_per_atom": 0.25, "mean_states_per_eV_per_atom_in_ranges_from_the_fermi_level": {"−1.5 to 0 eV": 0.5, "−0.3 to 0 eV": 0.34, "0 to 0.3 eV": 0.23, "0 to 1.5 eV": 0.3}, "shares_at_the_fermi_level_percent": {"Sb 5p": 62, "Pt 5d": 24, "Sb 5s": 1, "the rest": 12}, "states_at_the_fermi_level_per_eV_per_atom_of_its_element": {"Pt 5d": 0.18, "Sb 5s": 0.011, "Sb 5p": 0.47}}, "ground_state": {"method": "r²SCAN+rVV10", "program": "our DFT code", "energy_above_hull_meV_per_atom": 0, "magnetic_order": "none"}, "notes_on_the_results": {"notes": ["Within 1.5 eV of the Fermi level the density of states, per eV and atom and averaged over about 0.1 eV, is highest (0.64) at −1.20 eV. Within 1.5 eV of the Fermi level it is lowest (0.19) at +1.10 eV."]}, "run_times": {"this_property": ["Our DFT code, r²SCAN+rVV10 single point with density of states (12 atoms, 5×5×5 k-mesh, 810-point k-mesh for the density of states): 2.9 min on 16 vCPUs (Intel Xeon)."]}}